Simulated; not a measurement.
{"property": "nucleation of a metal on a surface: a small cluster, flat against heaped", "metal": "Ag", "atoms": 4, "substrate": "bare GaAs(110)", "series": ["Ag clusters on bare GaAs(110), by the number of atoms", "Clusters of 4 atoms on bare GaAs(110), by the metal", "Clusters of 4 Ag atoms, by the substrate"], "slab": "The slab was cut from the bulk crystal, with 5 atomic layers and a bare, relaxed back. The lowest 2 are held. Its cell has 60 atoms.", "method": "Plane-wave PAW DFT, with a dipole correction, a 2×2 k-mesh shifted off Γ and 0.03 eV of Gaussian smearing, from which the energies are extrapolated to none. r²SCAN+rVV10 (cutoff 450 eV) chose the structures. PBEsol (420 eV) and rev-vdW-DF2 (420 eV) relaxed those again wherever they give a value, with no wider search. All are on r²SCAN+rVV10's lattice. HSE06+D3(BJ) (420 eV) gives single points on r²SCAN+rVV10's structures. In the DFT code each final energy had a search for lower electronic states with collinear spins, which doesn't try every magnetic order. There is no spin–orbit, zero-point or thermal term, and no vibrations were calculated. The free atom is in each method's lowest state, which needn't be the real atom's.", "search": "The learned potentials PET-MAD-S v1.6.0 and PET-OMat-S v1.0.0 (with D3) and a third one relaxed 450 random, grown and altered starts, and any that split or came within 4.3 Å of its periodic image was dropped. r²SCAN+rVV10 at 450 eV on a 1×1 k-mesh shifted off Γ began to relax 17 of their low structures, and went on with 7, of which 3 had the full settings. A potential also chose some of the relaxations' steps, but every structure here ends on DFT's own forces (at most 0.06 eV/Å, or 0.08 in the other relaxed methods).", "definitions": "A cluster is heaped if an atom sits on top of others, or stands over 1.2 Å above one and clearly further from the slab, so an upright one counts. Any other is called flat, and can be tilted, puckered or even three-dimensional. Either may be a saddle. One under which a bond of the slab has parted counts apart, as reacted. Reactions, alloying and defects weren't searched for. But for their difference, the energies are of the lower of flat and heaped, and a positive binding is a gain.", "known_errors": "This method missed our own marks against measurements. In r²SCAN+rVV10, dimers' binding on metals had a median error of 47% (0.09 eV; always guessing the measured median gives 34%), too strong in 6 of 14, with the right sign in 10 of 11 changes over 0.1 eV. Lone atoms' binding, nearly all on metals, had a median error of 26% (0.53 eV; always guessing the measured median gives 15%), too strong in 21 of 26, with the right sign in 48 of 62 changes over 0.1 eV. Whether the flat cluster of six is the lower gave the observed wetting in 50 of 59 pairs, and wrongly said 'wets' in 9 and 'does not wet' in 0, while guessing that metals alone are wetted gets 50. No nitride, silica or passivated face was among these. A search of twice the effort from another seed, on 25 random pairs of this sort, ended over 0.1 eV lower for 8 of 129 structures and as much higher for 1 (by at most 1.2 eV, or 11% of that one's binding against free atoms). It found 6 forms that the first hadn't, and missed 3. With a denser mesh (and a metal one layer thicker) or a wider sheet, the binding per atom of 12 clusters of four against free atoms moved by at most 0.09 eV (2%). Heaped less flat moved by at most 0.11 eV (10% of its mean size), but for one case whose new search missed the lowest heap, by 2.0 eV.", "doubts": ["Some of these results are doubtful; see the notes after them."], "note": "Its flat form's atoms differ in height by 1.0 Å, so that form isn't a level layer.", "energies_eV": {"heaped less flat, for the whole cluster (positive if flat is lower)": {"r²SCAN+rVV10": 1.19, "PBEsol": 1.13, "rev-vdW-DF2": 0.89, "HSE06+D3(BJ)": 1.22}, "binding per atom, against lone adatoms": {"r²SCAN+rVV10": 0.53, "PBEsol": 0.52, "rev-vdW-DF2": 0.49, "HSE06+D3(BJ)": 0.55}, "binding of the last atom, against a lone adatom": {"r²SCAN+rVV10": 0.81, "PBEsol": 0.68, "rev-vdW-DF2": 0.68}, "energy per atom over the bulk metal": {"r²SCAN+rVV10": 0.77, "PBEsol": 0.69, "rev-vdW-DF2": 0.66}, "binding per atom, against free atoms": {"r²SCAN+rVV10": 2.4, "PBEsol": 2.4, "rev-vdW-DF2": 2.1, "HSE06+D3(BJ)": 2.3}, "binding against two clusters, of 2 and 2 atoms": {"r²SCAN+rVV10": 0.26, "PBEsol": 0.25, "rev-vdW-DF2": 0.23, "HSE06+D3(BJ)": 0.16}}, "agreement_on_the_sign": {"heaped less flat, for the whole cluster (positive if flat is lower)": "all 4 methods agree", "binding per atom, against lone adatoms": "all 4 methods agree"}, "structures_in_r²SCAN+rVV10": {"surface_cell_ang": [[11.98, 0.0], [0.0, 11.3]], "flat": {"shape": "planar", "raised_atoms": 0, "distances_between_neighbours_ang": [2.69, 2.69, 2.7, 2.82], "each_atom's_nearest_in_the_slab_ang": ["As 2.64, Ga 2.75", "Ga 2.55, As 2.58", "As 2.64, Ga 2.76", "Ga 2.59, As 2.88"], "heights_over_the_clean_slab's_highest_atom_but_H_ang": [1.09, 1.03, 1.03, 2.07], "largest_move_of_a_slab_atom_but_H_ang": 0.68, "bader_charge_e": 0.2, "atoms'_Hirshfeld_moments_muB": [0.0, 0.0, 0.0, 0.0], "moment_of_the_cell_muB": 0.0, "highest_filled_and_lowest_empty_level_on_the_mesh_from_the_vacuum_eV": [-4.77, -3.39], "binding_within_the_cluster_lifted_off_and_frozen_eV": 4.63, "binding_of_that_frozen_cluster_to_the_slab_eV": 4.99, "distance_to_its_periodic_image_ang": 6.5, "atoms_from_its_middle_ang": ["Ag -0.44 -0.35 -0.22", "Ag -3.11 -0.57 -0.27", "Ag 2.37 -0.63 -0.28", "Ag 1.19 1.56 0.77"], "nearest_slab_atoms_ang": ["Ga -2.11 1.48 -1.40", "As -4.20 -2.66 -1.35", "Ga 1.83 1.64 -1.74", "As -0.21 -2.70 -1.39", "As 3.73 -2.62 -1.36", "As -0.18 3.01 -1.31", "As 1.79 0.01 -3.56"]}, "heaped": {"shape": "planar", "raised_atoms": 1, "distances_between_neighbours_ang": [2.61, 2.65, 2.69, 2.73], "each_atom's_nearest_in_the_slab_ang": ["As 2.55, Ga 2.58", "Ga 2.62", "As 4.82", "As 2.50"], "heights_over_the_clean_slab's_highest_atom_but_H_ang": [1.0, 2.29, 4.45, 2.24], "largest_move_of_a_slab_atom_but_H_ang": 0.68, "bader_charge_e": 0.07, "atoms'_Hirshfeld_moments_muB": [0.0, 0.0, 0.0, 0.0], "moment_of_the_cell_muB": 0.0, "highest_filled_and_lowest_empty_level_on_the_mesh_from_the_vacuum_eV": [-4.94, -3.43], "binding_within_the_cluster_lifted_off_and_frozen_eV": 4.71, "binding_of_that_frozen_cluster_to_the_slab_eV": 3.73, "distance_to_its_periodic_image_ang": 8.3, "atoms_from_its_middle_ang": ["Ag 2.01 -1.95 -1.49", "Ag 0.38 -0.30 -0.20", "Ag -1.04 0.44 1.95", "Ag -1.35 1.81 -0.25"], "nearest_slab_atoms_ang": ["As -0.80 1.69 -2.69", "As 3.13 -3.95 -2.60", "Ga 1.25 0.24 -2.61"]}}, "states_in_HSE06+D3(BJ)": {"flat": {"moment_of_the_cell_muB": 0.0, "highest_filled_and_lowest_empty_level_on_the_mesh_from_the_vacuum_eV": [-4.84, -3.15]}, "heaped": {"moment_of_the_cell_muB": 0.0, "highest_filled_and_lowest_empty_level_on_the_mesh_from_the_vacuum_eV": [-5.01, -3.21]}, "clean slab": {"band_edges_from_the_vacuum_on_a_2x2_mesh_through_Gamma_eV": [-5.33, -4.0]}, "D3's_part_of_heaped_less_flat_which_can_jump_with_coordination_eV": 0.52}, "lone_adatom": {"binding_against_the_free_atom_eV": {"r²SCAN+rVV10": 1.87, "PBEsol": 1.88, "rev-vdW-DF2": 1.62, "HSE06+D3(BJ)": 1.75}, "in_r²SCAN+rVV10": {"each_atom's_nearest_in_the_slab_ang": ["Ga 2.61, As 2.77, As 2.78"], "heights_over_the_clean_slab's_highest_atom_but_H_ang": [0.7], "largest_move_of_a_slab_atom_but_H_ang": 0.41, "bader_charge_e": 0.11, "atoms'_Hirshfeld_moments_muB": [0.3], "moment_of_the_cell_muB": 1.0, "highest_filled_and_lowest_empty_level_on_the_mesh_from_the_vacuum_eV": [-4.78, -4.2]}}, "free_atom's_unpaired_electrons": {"r²SCAN+rVV10": 1.0, "PBEsol": 1.0, "rev-vdW-DF2": 1.0, "HSE06+D3(BJ)": 1.0}, "bulk_metal_cohesive_energy_eV": {"r²SCAN+rVV10": 3.17, "PBEsol": 3.09, "rev-vdW-DF2": 2.77}, "clean_slab_in_r²SCAN+rVV10": {"band_edges_from_the_vacuum_on_a_2x2_mesh_through_Gamma_eV": [-5.17, -4.16]}, "other_runs": "Those of the lone adatom, the clean slab and the other references are in this pair's record of two atoms, and each smaller cluster's in its own.", "notes_on_the_results": {"doubts": ["The program questioned the state or energy of the flat cluster of 3 in r²SCAN+rVV10 (unconfirmed_state) and the flat cluster of 3 in rev-vdW-DF2 (unconfirmed_state)."]}, "run_times": ["relaxations with a learned potential, and not DFT, 5 runs (64 atoms): 1 to 8 s each on one shared H100.", "search for a cluster's structures on the learned potential PET-MAD-S v1.6.0 (64 atoms): 239 s on 8 vCPUs (AMD EPYC).", "search for a cluster's structures on the learned potential PET-OMat-S v1.0.0 (64 atoms): 189 s on 8 vCPUs (Intel Xeon).", "r²SCAN+rVV10 points of a first look at a cluster, in the DFT code, 8 runs (64 atoms): 57 to 212 s each on 8 vCPUs (AMD EPYC, AMD EPYC 9755).", "r²SCAN+rVV10 points of a first look at a cluster (first steps chosen on PET-MAD-S v1.6.0, corrected to them), in the DFT code, 6 runs (64 atoms): 138 to 273 s each on 8 vCPUs (AMD EPYC, AMD EPYC 9755, Intel Xeon).", "r²SCAN+rVV10 points of a first look at a cluster (first steps chosen on PET-OMat-S v1.0.0, corrected to them), in the DFT code, 3 runs (64 atoms): 128 to 543 s each on 8 vCPUs (AMD EPYC, AMD EPYC 9755, Intel Xeon).", "r²SCAN+rVV10 points that relax a cluster (first steps chosen on PET-MAD-S v1.6.0, corrected to them), in the DFT code, 3 runs (64 atoms): 172 to 599 s each on 8 vCPUs (AMD EPYC 9755, Intel Xeon).", "r²SCAN+rVV10 points that relax a cluster (first steps chosen on PET-OMat-S v1.0.0, corrected to them), in the DFT code (64 atoms): 383 s on 8 vCPUs (AMD EPYC 9755).", "r²SCAN+rVV10 points that relax a cluster, with the search for lower states (first steps chosen on PET-MAD-S v1.6.0, corrected to them), in the DFT code (64 atoms): 382 s on 16 vCPUs (Intel Xeon).", "r²SCAN+rVV10 points that relax a cluster, with the search for lower states, in the DFT code (64 atoms): 294 s on 16 vCPUs (Intel Xeon).", "r²SCAN+rVV10 points that relax a cluster, with the search for lower states (first steps chosen on PET-OMat-S v1.0.0, corrected to them), in the DFT code (64 atoms): 291 s on 16 vCPUs (Intel Xeon).", "PBEsol points that relax a cluster, with the search for lower states (first steps chosen on PET-MAD-S v1.6.0, corrected to them), in the DFT code (64 atoms): 116 s on 16 vCPUs (Intel Xeon 6975P-C).", "rev-vdW-DF2 points that relax a cluster, with the search for lower states (first steps chosen on PET-MAD-S v1.6.0, corrected to them), in the DFT code (64 atoms): 144 s on 16 vCPUs (AMD EPYC).", "HSE06+D3(BJ) single point of a cluster on its slab, with the search for lower states, in the DFT code, 2 runs (64 atoms): 1,452 to 1,664 s each on 32 vCPUs (AMD EPYC, AMD EPYC 9755).", "r²SCAN+rVV10 single points of a cluster lifted off its slab, with the search for lower states, in the DFT code, 2 runs (4 atoms): 26 to 32 s each on 8 vCPUs (AMD EPYC 9755).", "PBEsol points that relax a cluster, with the search for lower states (first steps chosen on PET-OMat-S v1.0.0, corrected to them), in the DFT code (64 atoms): 125 s on 16 vCPUs (AMD EPYC).", "rev-vdW-DF2 points that relax a cluster, with the search for lower states (first steps chosen on PET-OMat-S v1.0.0, corrected to them), in the DFT code (64 atoms): 183 s on 16 vCPUs (AMD EPYC 9755)."]}